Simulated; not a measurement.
{"formula": "K2Ac2RhO7", "space_group": "R-3c", "property": "orbital make-up of the electronic states", "method": {"name": "r²SCAN, with Löwdin's projections of the states", "program": "our DFT code", "known_error": "In our tests on 61 crystals, our DFT code and VASP agreed within 0.05 eV on a centre and 1 point on a share nine times in ten, but another choice of orbitals often changes a share by 10 to 60% of itself, and typically moves a centre by 0.1 eV, or by 0.3 for an early metal's d and 0.7 for a metal's p."}, "notes": ["Our DFT code projects the states on free atoms' orbitals, made orthogonal by Löwdin's method, and our own script averages over energy, so counts and shares are approximate.", "A shell's centre is the mean energy of the middle 80% of its filled states, over all its element's atoms, and its marks are the means around their 10% and 90% points. Its count includes its share of the bonds, so a formally empty shell has one too.", "What a shell has below the lowest energy that is counted, as in the 2s bands of N, O and F, is left out, so its count can be short.", "Energies are from the valence-band top, and states are counted down to −12 eV, or −17 for K 3p. A shell may have gaps between its marks, so its centre is a mean and needn't be a level. Weight in a distant band can pull a mark far out, and the centre too.", "The shares of the highest filled and the lowest empty state are means over any states that are degenerate with them. Those within 0.3 eV can differ, since a flatter band nearby can outweigh that state.", "The rest of the states lies in shells that aren't named, such as most elements' outer s, or in no orbital, as between the atoms. Most metals' empty p shells aren't projected on, so their neighbours' counts and shares take in part of that weight.", "The d shell of Ac is wide enough to take in part of the neighbours' states, so its weight in the filled states can be too high.", "The f shell of Ac is empty in the free atom, so its count is mixed in from other states, and its weight in the filled states depends much on the projection.", "The values leave out spin–orbit coupling.", "The remaining notes are on the crystal's structure and ground state.", "The magnetic orders were compared without spin–orbit coupling, which is strong on Rh, and can change which is lowest.", "r²SCAN can choose the wrong magnetic order, or give one to a crystal that really has none."], "caution": "The crystal's structure or ground state is in some doubt; see the notes after the results.", "structure": {"cell": {"a": 5.709, "c": 39.757}, "sites": [["K", "12c", 0, 0, 0.0861], ["Rh", "6b", 0, 0, 0], ["Ac", "12c", 0, 0, 0.1914], ["O", "6a", 0, 0, 0.25], ["O", "36f", 0.0136, 0.4699, 0.194]], "relaxed_in": "r²SCAN", "starting_structure": "a guess, made by putting other elements into another crystal's structure, and relaxing or resizing it with learned potentials"}, "values": {"filled_shells": {"K 3p": {"electrons_per_atom": 5.9, "centre_eV": -12.45, "lower_mark_eV": -12.8, "upper_mark_eV": -12.2}, "Rh 4d": {"electrons_per_atom": 6.4, "centre_eV": -4.92, "lower_mark_eV": -5.9, "upper_mark_eV": -0.9}, "Ac 6d": {"electrons_per_atom": 1.1, "centre_eV": -2.26, "lower_mark_eV": -5.1, "upper_mark_eV": -0.8}, "Ac 5f": {"electrons_per_atom": 0.4, "centre_eV": -1.85, "lower_mark_eV": -4.6, "upper_mark_eV": -0.6}, "O 2p": {"electrons_per_atom": 4.8, "centre_eV": -1.95, "lower_mark_eV": -4.7, "upper_mark_eV": -0.6}}, "shares_within_0.3_eV_of_the_valence_band_top_percent": {"O 2p": 81, "Rh 4d": 4, "Ac 6d": 3, "Ac 5f": 3, "the rest": 9}, "shares_within_0.3_eV_of_the_conduction_band_bottom_percent": {"O 2p": 48, "Rh 4d": 43, "Ac 6d": 3, "Ac 5f": 1, "the rest": 4}, "shares_of_the_highest_filled_state_percent": {"O 2p": 81, "Rh 4d": 8, "Ac 5f": 2, "Ac 6d": 1, "the rest": 8}, "shares_of_the_lowest_empty_state_percent": {"Rh 4d": 47, "O 2p": 44, "Ac 6d": 4, "Ac 5f": 1, "the rest": 5}}, "ground_state": {"method": "r²SCAN", "program": "our DFT code", "energy_above_hull_meV_per_atom": 0, "magnetic_order": "antiferromagnetic"}, "notes_on_the_results": {"notes": ["The highest energy at which K 3p holds most of the states is −12.21 eV, with no empty range between that and the next filled states.", "The remaining notes are on the crystal's structure and ground state.", "Without a U, the gap in r²SCAN of a compound with moments on an open d shell can be several times too narrow."]}, "run_times": {"this_property": ["Our DFT code, r²SCAN single point with density of states (48 atoms, 45 k-points, 300-point k-mesh for the density of states, spin-polarised): 12 min on 16 vCPUs (Intel Xeon)."]}}